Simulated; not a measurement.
{"material": "R3c BaB₂O₄(11-20) on R-3m Bi₂Te₂S(0001)", "family": "junctions of semiconductors and insulators", "design": {"substrate": "Bi2Te2S", "film": "BaB2O4", "fit": 1}, "method": "One abrupt interface between two stoichiometric slabs in vacuum, at 0 K, with the film strained to the substrate. Indices are on the axes of each space group's standard setting. Each crystal was relaxed beforehand in r²SCAN+rVV10 in VASP. The learned potential PET-MAD ranked its faces and endings, and with D3 chose the arrangement, and but for magnetic metals and some other magnets set the film's thinning and inner displacements and each slab's far face, which DFT holds as they are. r²SCAN+rVV10 in our DFT code (PAW, 480 eV, dipole correction) relaxed up to 6 Å on each side of the interface, and the same atoms of each slab alone, for up to three pairs of endings. The values are those of the pair with the highest work of separation less the cost of its two cuts, which is the potential's less what the bare slabs gain in DFT. Band edges are those of the unstrained bulk crystals in HSE06, plus any spin–orbit shift, lined up by the atoms' potentials in each slab's middle, and followed to the interface along any field there. The spin–orbit shifts of Bi₂Te₂S are HSE06's own, on that build. They're how far the whole zone's edges move, against the mean potential, when the coupling is turned on. The spin–orbit shifts of BaB₂O₄ are from r²SCAN in VASP.", "check_against_measurements": {"summary": "The valence offsets were compared with published measurements on 103 pairs, whatever face was measured, and the conduction offsets on 40, many of them derived from measured gaps. They were 0.91 and 0.93 eV off (root mean square). Half of the valence offsets were within 0.38 eV, but 19 missed by over 1 eV, and the worst by 3.9 eV. Sorted afterwards, those with a face that is said to be made neutral by a partly filled plane, or with a warning of a field, did no better than predicting no change, and those with a gap of over 6 eV were about 1.2 eV off. The work and the dipole are unchecked. About a fifth of the library was added after this comparison: most of its magnets, ordered alloys and semimetals, every crystal of over 24 atoms, and those with Pr, Nd or a noble gas.", "properties": {"valence offset": {"bar": "missed, with a mean error in a change of 0.92 eV, against a bar of 0.35 and 1.76 for predicting no change", "least_change_taken_as_resolved": "0.95 eV"}, "conduction offset": {"bar": "missed, with a mean error in a change of 0.70 eV, against a bar of 0.35 and 1.42 for predicting no change", "least_change_taken_as_resolved": "0.95 eV"}}}, "known_limit": "Our DFT code often warns that a k-mesh, which is shifted off Γ, lacks the crystal's symmetry. For 107 bulk crystals with that warning, the HSE06 gaps were within 0.1 eV of VASP's. Its effect on the slabs is untested.", "warnings": ["Only those faces of BaB₂O₄ that have small cells were tried, so it may have one of lower energy.", "Nothing tests how far the two crystals would react in time, or whether this interface could be grown. Other faces, endings or oxygen contents can give very different values."], "caution": "Some of these results are doubtful; see the notes after them.", "substrate": {"formula": "Bi2Te2S", "space_group": "R-3m", "lattice_lengths_A": [4.259, 4.259, 30.581], "face": "(0001)", "cells_in_the_ending": 1, "outer_planes_before_relaxing": "Te, Bi at 1.8 Å", "on_the_relaxed_bare_face": "each element's outermost atom lies at a depth of 0.0 Å for Te, 1.8 Å for Bi and 3.5 Å for S", "hse06_gap_eV": 0.14, "r2scan_rvv10_gap_without_spin_orbit_coupling_eV": 0.61, "spin_orbit_coupling_included": true, "bare_ionisation_energy_eV": 5.33, "bare_electron_affinity_eV": 5.2}, "film": {"formula": "BaB2O4", "space_group": "R3c", "lattice_lengths_A": [12.534, 12.534, 12.445], "face": "(11-20)", "cells_in_the_ending": 1, "outer_planes_before_relaxing": "O₂, Ba₂O at 0.5 Å, BaO at 0.9 Å, B₂O₂ at 1.3 Å", "on_the_relaxed_bare_face": "each element's outermost atom lies at a depth of 0.0 Å for O, 0.5 Å for Ba and 1.2 Å for B", "note": "The lattice lengths are the unstrained crystal's, and the bare levels the strained film's.", "hse06_gap_eV": 6.72, "r2scan_rvv10_gap_without_spin_orbit_coupling_eV": 5.47, "spin_orbit_coupling_included": true, "bare_ionisation_energy_eV": 6.74, "bare_electron_affinity_eV": 0.02}, "fit": "1 cell of BaB₂O₄(11-20) on 6 of Bi₂Te₂S(0001), with [1-10-1] along [1-210], in 94.3 Å² and 216 atoms; the film is strained by +2.7% and +1.9% in the plane and −1.4% along its normal", "values": {"valence_offset_eV": -1.97, "conduction_offset_eV": 4.61, "work_of_separation_J_per_m2": 0.33, "shortest_distance_across_A": 2.64, "interface_dipole_eV": -0.56, "alignment": "straddling (type I), with the lower conduction edge in Bi₂Te₂S and the higher valence edge in Bi₂Te₂S"}, "standard_errors": {}, "definitions": {"valence_offset_eV": "The film's valence edge less the substrate's.", "conduction_offset_eV": "The film's conduction edge less the substrate's.", "work_of_separation_J_per_m2": "The energy to part the interface into two relaxed slabs, with the film still strained.", "shortest_distance_across_A": "The shortest distance between an atom of the substrate and one of the film.", "interface_dipole_eV": "How far joining raises the film's levels against the substrate's, from where a common vacuum level puts them."}, "search": ["the learned potential PET-MAD, with D3's dispersion, relaxed 32 placings, and has a work of separation of 0.37 J/m² for this one", "Bi₂Te₂S ends, before relaxing and in one cell of its face, in Te, Bi at 1.8 Å", "BaB₂O₄ ends, before relaxing and in one cell of its face, in O₂, Ba₂O at 0.5 Å, BaO at 0.9 Å, B₂O₂ at 1.3 Å"], "other_endings": [], "bonding": "shortest distance across 2.64 Å (O–Te, the film's atom first); contacts within 1.17 times their covalent radii and 0.7 Å of both atoms' shortest: Ba–Te 8.5 per nm² at 3.60–4.11 Å", "structure": {"cell_A": [[-8.518, 0.0, 0.0], [2.13, -11.066, 0.0], [0.0, 0.0, 60.48]], "symbols": "Te Bi S Bi Te Te Bi S Bi Te Te Bi S Bi Te Te Bi S Bi Te Te Bi S Bi Te Te Bi S Bi Te Te Bi S Bi Te Te Bi S Bi Te Te Bi S Bi Te Te Bi S Bi Te Te Bi S Bi Te Te Bi S Bi Te Te Bi S Bi Te Te Bi S Bi Te Te Bi S Bi Te Te Bi S Bi Te Te Bi S Bi Te Te Bi S Bi Te O O Ba Ba O O Ba B B O O B O O B O B O O B O O B O O B O B O O B O O B B Ba O O Ba Ba O O O O Ba Ba O O Ba B B O O B O O B O B O O B O O B O O B O B O O B O O B B Ba O O Ba Ba O O O O Ba Ba O O Ba B B O O B O O B O B O O B O O B O O B O B O O B O O B B Ba O O Ba Ba O O", "substrate_atoms": 90, "positions_from_the_learned_potential_A": [[-2.12, -3.69, 6.64], [-2.12, -6.14, 8.41], [-4.25, -4.92, 10.15], [-2.13, -3.69, 11.87], [-2.13, -6.15, 13.65], [-4.26, -4.92, 16.83], [-4.26, -7.38, 18.61], [-2.13, -6.15, 20.34], [-4.26, -4.92, 22.07], [-4.26, -7.38, 23.85], [-2.13, -6.15, 27.03], [-4.26, -4.92, 28.8], [-4.3, -7.35, 30.51], [-2.23, -6.08, 32.25], [-4.3, -4.89, 34.08], [-2.12, -11.06, 6.64], [-4.25, -2.45, 8.41], [-6.38, -1.23, 10.15], [-4.26, -0.0, 11.87], [-4.26, -2.46, 13.65], [-6.39, -1.23, 16.83], [-6.39, -3.69, 18.61], [-4.26, -2.46, 20.34], [-6.39, -1.23, 22.07], [-6.39, -3.69, 23.85], [-4.26, -2.46, 27.03], [-6.39, -1.23, 28.8], [-6.29, -3.73, 30.51], [-4.26, -2.45, 32.3], [-6.45, -1.23, 33.97], [-6.38, -3.69, 6.64], [-6.38, -6.14, 8.41], [0.0, -4.92, 10.15], [-6.39, -3.69, 11.87], [-6.39, -6.15, 13.65], [-0.0, -4.92, 16.83], [0.0, -7.38, 18.61], [-6.39, -6.15, 20.34], [-0.0, -4.92, 22.07], [0.0, -7.38, 23.85], [-6.39, -6.15, 27.03], [0.0, -4.92, 28.8], [0.04, -7.42, 30.54], [-6.41, -6.15, 32.26], [-0.05, -4.89, 33.99], [-6.38, -11.06, 6.64], [0.01, -2.45, 8.41], [-2.12, -1.23, 10.15], [-0.0, -0.0, 11.87], [0.0, -2.46, 13.65], [-2.13, -1.23, 16.83], [-2.13, -3.69, 18.61], [-0.0, -2.46, 20.34], [-2.13, -1.23, 22.07], [-2.13, -3.69, 23.85], [-0.0, -2.46, 27.03], [-2.13, -1.23, 28.8], [-2.17, -3.67, 30.51], [-0.15, -2.4, 32.28], [-2.15, -1.24, 34.17], [0.01, -7.37, 6.64], [0.01, -9.83, 8.41], [-2.12, -8.6, 10.15], [-0.0, -7.38, 11.87], [0.0, -9.84, 13.65], [-2.13, -8.61, 16.83], [-2.13, -11.07, 18.61], [0.0, -9.84, 20.34], [-2.13, -8.61, 22.07], [-2.13, -11.07, 23.85], [-0.0, -9.84, 27.03], [-2.13, -8.61, 28.8], [-4.25, -0.02, 30.55], [0.04, -9.88, 32.29], [-2.16, -8.59, 33.92], [-4.25, -7.37, 6.64], [-4.25, -9.83, 8.41], [-6.38, -8.6, 10.15], [-4.26, -7.38, 11.87], [-4.26, -9.84, 13.65], [-6.39, -8.61, 16.83], [-6.39, -11.07, 18.61], [-4.26, -9.84, 20.34], [-6.39, -8.61, 22.07], [-6.39, -11.07, 23.85], [-4.26, -9.84, 27.03], [-6.39, -8.61, 28.8], [2.09, -11.05, 30.5], [-4.31, -9.82, 32.23], [-6.38, -8.61, 34.08], [-6.76, -5.97, 53.84], [-0.45, -8.34, 53.51], [-0.32, -4.59, 53.33], [-7.57, -0.56, 53.07], [-6.62, -2.92, 53.12], [-2.99, -10.73, 52.74], [-2.9, -8.01, 52.83], [-6.56, -6.4, 52.64], [-0.02, -8.82, 52.38], [-3.05, -0.95, 52.58], [-4.49, -3.95, 52.53], [-5.75, -3.43, 52.26], [1.14, -9.6, 52.14], [-1.03, -2.24, 52.3], [-4.21, -0.37, 52.07], [-5.44, -7.1, 52.15], [-2.14, -1.69, 51.82], [-2.61, -5.34, 51.92], [0.98, -6.08, 51.63], [-3.71, -4.65, 51.61], [-0.83, -8.57, 51.21], [-6.13, -3.45, 50.88], [1.47, -10.13, 50.88], [-4.41, -0.57, 50.68], [-5.96, -10.88, 50.7], [-5.22, -7.39, 50.79], [-2.39, -1.8, 50.42], [1.14, -6.31, 50.27], [-4.09, -7.95, 50.4], [-4.16, -4.62, 50.25], [-0.6, -9.12, 49.95], [0.58, -9.87, 49.83], [-6.24, -7.05, 49.89], [-5.36, -3.99, 49.85], [-3.48, -1.15, 49.8], [0.1, -2.89, 49.46], [0.31, -5.82, 49.36], [-1.4, -8.93, 48.92], [-2.27, -6.34, 49.04], [-3.91, -10.26, 49.0], [-5.79, -3.9, 48.6], [-3.64, -1.04, 48.5], [-7.9, -1.04, 47.75], [-1.53, -3.9, 47.64], [0.35, -10.4, 47.25], [-6.5, -6.45, 47.2], [-5.44, -8.98, 47.13], [-3.94, -5.82, 46.82], [-4.1, -2.94, 46.77], [-7.71, -1.25, 46.46], [-1.09, -4.07, 46.41], [-1.99, -7.07, 46.37], [-3.47, -10.01, 46.31], [-4.7, -9.34, 46.1], [0.11, -4.72, 46.09], [0.11, -8.12, 45.93], [-3.13, -6.37, 45.94], [-6.59, -1.91, 45.94], [-1.01, -7.58, 45.51], [-3.68, -0.13, 45.5], [-0.12, -0.76, 45.51], [-2.65, -10.51, 45.29], [-1.84, -3.59, 45.31], [-5.04, -9.13, 44.76], [0.55, -4.98, 44.77], [-3.31, -6.3, 44.55], [-6.87, -5.67, 44.56], [-6.33, -2.04, 44.56], [-1.27, -7.45, 44.13], [0.06, -0.84, 44.13], [-5.21, -2.6, 44.13], [-3.09, -10.25, 43.97], [-1.5, -3.81, 43.96], [-0.27, -4.49, 43.75], [-7.31, -1.53, 43.69], [-4.29, -9.6, 43.65], [-2.39, -6.78, 43.6], [1.22, -8.47, 43.29], [-0.74, -0.29, 43.24], [-2.24, -3.44, 42.94], [-3.31, -0.91, 42.86], [-4.97, -4.87, 42.81], [-4.73, -9.43, 42.42], [-2.58, -6.58, 42.32], [-6.84, -6.58, 41.57], [-0.46, -9.44, 41.46], [-0.74, -4.75, 41.04], [-7.61, -0.84, 41.0], [-6.69, -3.4, 41.04], [-5.03, -0.28, 40.65], [-3.1, -8.4, 40.59], [-6.69, -6.72, 40.26], [-0.04, -9.58, 40.22], [-3.07, -1.51, 40.11], [-4.7, -4.39, 40.2], [-5.9, -3.67, 40.02], [1.16, -10.21, 39.83], [-0.94, -2.47, 39.56], [-4.22, -0.79, 39.74], [-5.6, -7.34, 39.64], [-2.09, -1.91, 39.19], [-2.75, -5.52, 39.37], [0.86, -6.18, 39.4], [-3.83, -4.78, 39.16], [-0.83, -9.07, 39.18], [-6.15, -3.26, 38.71], [1.57, -10.32, 38.46], [-4.42, -0.63, 38.37], [-5.84, -11.0, 38.17], [-5.4, -7.27, 38.24], [-2.35, -1.68, 37.82], [1.04, -6.0, 38.01], [-4.28, -7.81, 37.76], [-4.18, -4.35, 37.87], [-0.48, -9.12, 37.81], [0.76, -9.7, 37.52], [-6.34, -6.59, 37.47], [-5.37, -3.64, 37.56], [-3.5, -1.01, 37.36], [0.28, -2.62, 37.12], [0.13, -5.29, 37.35], [-1.34, -8.62, 36.94], [-2.26, -6.24, 36.89], [-3.71, -10.11, 36.76], [-5.81, -3.32, 36.38], [-3.77, -0.65, 36.13]], "relaxed_positions_A": [[-2.12, -3.69, 6.64], [-2.12, -6.14, 8.41], [-4.25, -4.92, 10.15], [-2.13, -3.69, 11.87], [-2.13, -6.15, 13.65], [-4.26, -4.92, 16.83], [-4.26, -7.38, 18.61], [-2.13, -6.15, 20.34], [-4.26, -4.92, 22.07], [-4.26, -7.38, 23.85], [-2.13, -6.15, 27.03], [-4.26, -4.92, 28.8], [-4.31, -7.35, 30.52], [-2.23, -6.07, 32.22], [-4.31, -4.89, 34.08], [-2.12, -11.06, 6.64], [-4.25, -2.45, 8.41], [-6.38, -1.23, 10.15], [-4.26, 0.0, 11.87], [-4.26, -2.46, 13.65], [-6.39, -1.23, 16.83], [-6.39, -3.69, 18.61], [-4.26, -2.46, 20.34], [-6.39, -1.23, 22.07], [-6.39, -3.69, 23.85], [-4.26, -2.46, 27.03], [-6.39, -1.23, 28.8], [-6.29, -3.73, 30.52], [-4.25, -2.45, 32.29], [-6.44, -1.22, 33.96], [-6.38, -3.69, 6.64], [-6.38, -6.14, 8.41], [0.0, -4.92, 10.15], [-6.39, -3.69, 11.87], [-6.39, -6.15, 13.65], [0.0, -4.92, 16.83], [0.0, -7.38, 18.61], [-6.39, -6.15, 20.34], [0.0, -4.92, 22.07], [0.0, -7.38, 23.85], [-6.39, -6.15, 27.03], [0.0, -4.92, 28.8], [0.04, -7.4, 30.54], [-6.41, -6.15, 32.24], [-0.05, -4.89, 33.98], [-6.38, -11.06, 6.64], [0.01, -2.45, 8.41], [-2.12, -1.23, 10.15], [0.0, 0.0, 11.87], [0.0, -2.46, 13.65], [-2.13, -1.23, 16.83], [-2.13, -3.69, 18.61], [0.0, -2.46, 20.34], [-2.13, -1.23, 22.07], [-2.13, -3.69, 23.85], [0.0, -2.46, 27.03], [-2.13, -1.23, 28.8], [-2.17, -3.66, 30.51], [-0.13, -2.4, 32.25], [-2.14, -1.23, 34.15], [0.01, -7.37, 6.64], [0.01, -9.83, 8.41], [-2.12, -8.6, 10.15], [0.0, -7.38, 11.87], [0.0, -9.84, 13.65], [-2.13, -8.61, 16.83], [-2.13, -11.07, 18.61], [0.0, -9.84, 20.34], [-2.13, -8.61, 22.07], [-2.13, -11.07, 23.85], [0.0, -9.84, 27.03], [-2.13, -8.61, 28.8], [-4.24, -0.01, 30.55], [0.05, -9.87, 32.28], [-2.15, -8.58, 33.91], [-4.25, -7.37, 6.64], [-4.25, -9.83, 8.41], [-6.38, -8.6, 10.15], [-4.26, -7.38, 11.87], [-4.26, -9.84, 13.65], [-6.39, -8.61, 16.83], [-6.39, -11.07, 18.61], [-4.26, -9.84, 20.34], [-6.39, -8.61, 22.07], [-6.39, -11.07, 23.85], [-4.26, -9.84, 27.03], [-6.39, -8.61, 28.8], [2.09, -11.04, 30.5], [-4.31, -9.82, 32.21], [-6.38, -8.6, 34.08], [-6.77, -5.98, 53.86], [-0.46, -8.36, 53.53], [-0.33, -4.6, 53.34], [-7.58, -0.58, 53.09], [-6.63, -2.93, 53.14], [-3.0, -10.74, 52.76], [-2.92, -8.03, 52.85], [-6.57, -6.42, 52.66], [-0.03, -8.84, 52.4], [-3.06, -0.96, 52.6], [-4.5, -3.96, 52.55], [-5.76, -3.44, 52.28], [1.12, -9.61, 52.15], [-1.04, -2.25, 52.32], [-4.23, -0.39, 52.09], [-5.45, -7.12, 52.17], [-2.16, -1.7, 51.83], [-2.62, -5.36, 51.94], [0.97, -6.1, 51.65], [-3.72, -4.67, 51.63], [-0.85, -8.59, 51.23], [-6.15, -3.46, 50.9], [1.46, -10.15, 50.9], [-4.42, -0.58, 50.7], [-5.98, -10.89, 50.72], [-5.24, -7.41, 50.81], [-2.4, -1.81, 50.44], [1.12, -6.32, 50.29], [-4.1, -7.97, 50.42], [-4.17, -4.63, 50.27], [-0.62, -9.13, 49.97], [0.57, -9.89, 49.85], [-6.26, -7.07, 49.91], [-5.37, -4.01, 49.86], [-3.49, -1.17, 49.82], [0.09, -2.9, 49.47], [0.3, -5.84, 49.37], [-1.41, -8.95, 48.93], [-2.28, -6.35, 49.06], [-3.92, -10.28, 49.01], [-5.8, -3.92, 48.62], [-3.66, -1.06, 48.51], [-7.92, -1.06, 47.76], [-1.54, -3.92, 47.66], [0.34, -10.42, 47.27], [-6.51, -6.46, 47.22], [-5.45, -8.99, 47.14], [-3.95, -5.83, 46.84], [-4.11, -2.96, 46.79], [-7.72, -1.26, 46.48], [-1.11, -4.08, 46.43], [-2.0, -7.08, 46.39], [-3.48, -10.03, 46.33], [-4.71, -9.36, 46.12], [0.1, -4.73, 46.11], [0.1, -8.14, 45.95], [-3.15, -6.39, 45.95], [-6.61, -1.93, 45.95], [-1.02, -7.59, 45.52], [-3.69, -0.15, 45.52], [-0.13, -0.78, 45.53], [-2.66, -10.53, 45.31], [-1.86, -3.61, 45.33], [-5.05, -9.14, 44.77], [0.53, -5.0, 44.79], [-3.33, -6.31, 44.57], [-6.88, -5.68, 44.57], [-6.35, -2.06, 44.57], [-1.28, -7.46, 44.14], [0.05, -0.85, 44.15], [-5.23, -2.61, 44.15], [-3.1, -10.27, 43.99], [-1.51, -3.82, 43.98], [-0.29, -4.5, 43.77], [-7.32, -1.55, 43.71], [-4.3, -9.62, 43.67], [-2.4, -6.8, 43.62], [1.21, -8.49, 43.31], [-0.76, -0.3, 43.26], [-2.25, -3.46, 42.96], [-3.32, -0.93, 42.87], [-4.98, -4.88, 42.83], [-4.74, -9.45, 42.44], [-2.59, -6.59, 42.33], [-6.85, -6.59, 41.59], [-0.48, -9.45, 41.48], [-0.73, -4.76, 41.06], [-7.61, -0.84, 41.02], [-6.69, -3.41, 41.07], [-5.04, -0.28, 40.67], [-3.1, -8.42, 40.6], [-6.7, -6.73, 40.28], [-0.04, -9.58, 40.24], [-3.07, -1.51, 40.13], [-4.69, -4.39, 40.23], [-5.89, -3.67, 40.05], [1.16, -10.2, 39.85], [-0.95, -2.48, 39.6], [-4.23, -0.8, 39.76], [-5.61, -7.35, 39.66], [-2.09, -1.92, 39.21], [-2.75, -5.51, 39.39], [0.84, -6.21, 39.41], [-3.83, -4.76, 39.19], [-0.83, -9.08, 39.19], [-6.16, -3.27, 38.74], [1.57, -10.31, 38.48], [-4.43, -0.65, 38.39], [-5.83, -11.0, 38.2], [-5.39, -7.27, 38.26], [-2.35, -1.69, 37.85], [1.04, -6.0, 38.03], [-4.27, -7.81, 37.78], [-4.18, -4.34, 37.89], [-0.47, -9.11, 37.83], [0.76, -9.69, 37.53], [-6.33, -6.58, 37.5], [-5.36, -3.62, 37.6], [-3.5, -1.02, 37.38], [0.27, -2.62, 37.15], [0.14, -5.28, 37.37], [-1.34, -8.61, 36.96], [-2.25, -6.23, 36.92], [-3.69, -10.11, 36.78], [-5.8, -3.26, 36.42], [-3.76, -0.65, 36.15]], "largest_force_eV_per_A": 0.051}, "notes_on_the_results": {"warnings": ["Spin–orbit coupling may close or invert Bi₂Te₂S's gap, so its edges may be out by a few tenths of an eV.", "Alone, the slab of BaB₂O₄ has rearranged, moving an atom of O by 1.2 Å, much as in the joined cell. Its bare levels are that slab's, and the work is measured against it.", "The comparison with measurements had no search of the whole zone, and took every spin–orbit shift from r²SCAN, so it doesn't test how the edges of Bi₂Te₂S are found here."]}, "run_times": ["structure search with the learned potential PET-MAD and D3 (216 atoms): 902 s on 16 vCPUs (AMD EPYC).", "r²SCAN+rVV10 potentials and edges of a bulk crystal in our DFT code, 2 runs (5 to 42 atoms): 14 to 18 s each on 16 vCPUs (AMD EPYC).", "HSE06 band edges of a bulk crystal in our DFT code (5 atoms): 16 s on 16 vCPUs (AMD EPYC).", "HSE06 band edges of a bulk crystal in our DFT code (42 atoms): 25 s on 60 vCPUs (AMD EPYC).", "r²SCAN+rVV10 relaxation of a slab in our DFT code, 3 runs (90 to 216 atoms): 76 to 760 s each on 16 vCPUs (AMD EPYC, Intel Xeon).", "r²SCAN+rVV10 single point of a slab in our DFT code, 3 runs (90 to 216 atoms): 72 to 664 s each on 16 vCPUs (AMD EPYC, Intel Xeon).", "HSE06 band edges of Bi₂Te₂S, at listed points and over the zone, in our DFT code (5 atoms): 21 s on 16 vCPUs (Intel Xeon).", "HSE06 band edges of Bi₂Te₂S over the zone, without and with spin–orbit coupling, each started from r²SCAN, in our DFT code (5 atoms): 418 s on 16 vCPUs (Intel Xeon).", "HSE06 band edges of BaB₂O₄, at listed points and over the zone, in our DFT code (42 atoms): 35 s on 16 vCPUs (AMD EPYC)."]}